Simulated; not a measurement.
{"material": "P-4m2 InGaAs₂(112) [zincblende (110)] on I4/mmm Bi₂O₂Se(103)", "family": "junctions of semiconductors and insulators", "design": {"substrate": "Bi2O2Se", "film": "InGaAs2", "fit": 1}, "method": "One abrupt interface between two stoichiometric slabs in vacuum, at 0 K, with the film strained to the substrate. Indices are on the axes of each space group's standard setting. Each crystal was relaxed beforehand in r²SCAN+rVV10 in VASP. The learned potential PET-MAD ranked its faces and endings, and with D3 chose the arrangement, and but for magnetic metals and some other magnets set the film's thinning and inner displacements and each slab's far face, which DFT holds as they are. r²SCAN+rVV10 in our DFT code (PAW, 480 eV, dipole correction) relaxed up to 6 Å on each side of the interface, and the same atoms of each slab alone, for up to three pairs of endings. The values are those of the pair with the highest work of separation less the cost of its two cuts, which is the potential's less what the bare slabs gain in DFT. Band edges are those of the unstrained bulk crystals in HSE06, plus any spin–orbit shift, lined up by the atoms' potentials in each slab's middle, and followed to the interface along any field there. The spin–orbit shifts of Bi₂O₂Se are HSE06's own, on that build. They're how far the whole zone's edges move, against the mean potential, when the coupling is turned on. The spin–orbit shifts of InGaAs₂ are from r²SCAN in VASP.", "check_against_measurements": {"summary": "The valence offsets were compared with published measurements on 103 pairs, whatever face was measured, and the conduction offsets on 40, many of them derived from measured gaps. They were 0.91 and 0.93 eV off (root mean square). Half of the valence offsets were within 0.38 eV, but 19 missed by over 1 eV, and the worst by 3.9 eV. Sorted afterwards, those with a face that is said to be made neutral by a partly filled plane, or with a warning of a field, did no better than predicting no change, and those with a gap of over 6 eV were about 1.2 eV off. The work and the dipole are unchecked. About a fifth of the library was added after this comparison: most of its magnets, ordered alloys and semimetals, every crystal of over 24 atoms, and those with Pr, Nd or a noble gas.", "properties": {"valence offset": {"bar": "missed, with a mean error in a change of 0.92 eV, against a bar of 0.35 and 1.76 for predicting no change", "least_change_taken_as_resolved": "0.95 eV"}, "conduction offset": {"bar": "missed, with a mean error in a change of 0.70 eV, against a bar of 0.35 and 1.42 for predicting no change", "least_change_taken_as_resolved": "0.95 eV"}}}, "known_limit": "Our DFT code often warns that a k-mesh, which is shifted off Γ, lacks the crystal's symmetry. For 107 bulk crystals with that warning, the HSE06 gaps were within 0.1 eV of VASP's. Its effect on the slabs is untested.", "warnings": ["InGaAs₂ is a small ordered cell, which stands for a crystal whose mixed atoms are usually disordered. Its gap and band edges may differ from a random one's by a few tenths of an eV.", "Nothing tests how far the two crystals would react in time, or whether this interface could be grown. Other faces, endings or oxygen contents can give very different values."], "caution": "Some of these results are doubtful; see the notes after them.", "substrate": {"formula": "Bi2O2Se", "space_group": "I4/mmm", "lattice_lengths_A": [3.884, 3.884, 12.224], "face": "(103)", "cells_in_the_ending": 1, "outer_planes_before_relaxing": "O, BiSe at 0.6 Å, Bi at 0.9 Å, O at 1.4 Å", "on_the_relaxed_bare_face": "each element's outermost atom lies at a depth of 0.0 Å for O, 0.6 Å for Bi and 0.8 Å for Se", "hse06_gap_eV": 0.86, "r2scan_rvv10_gap_without_spin_orbit_coupling_eV": 0.85, "spin_orbit_coupling_included": true, "bare_ionisation_energy_eV": 5.47, "bare_electron_affinity_eV": 4.61}, "film": {"formula": "InGaAs2", "space_group": "P-4m2", "lattice_lengths_A": [4.129, 4.129, 5.929], "face": "(112)", "cells_in_the_ending": 1, "outer_planes_before_relaxing": "InGaAs₂, InGaAs₂ at 2.2 Å", "on_the_relaxed_bare_face": "each element's outermost atom lies at a depth of 0.0 Å for As, 0.7 Å for In and 0.8 Å for Ga", "note": "The lattice lengths are the unstrained crystal's, and the bare levels the strained film's.", "hse06_gap_eV": 0.56, "r2scan_rvv10_gap_without_spin_orbit_coupling_eV": 0.33, "spin_orbit_coupling_included": true, "bare_ionisation_energy_eV": 5.05, "bare_electron_affinity_eV": 4.49}, "fit": "2 cells of InGaAs₂(112) on 3 of Bi₂O₂Se(103), with [02-1] along [3-3-1], in 98.4 Å² and 208 atoms; the film is strained by +1.5% and −0.2% in the plane and −0.1% along its normal", "values": {"valence_offset_eV": 0.75, "conduction_offset_eV": 0.46, "work_of_separation_J_per_m2": 0.86, "shortest_distance_across_A": 1.9, "interface_dipole_eV": 0.33, "alignment": "staggered (type II), with the lower conduction edge in Bi₂O₂Se and the higher valence edge in InGaAs₂"}, "standard_errors": {}, "definitions": {"valence_offset_eV": "The film's valence edge less the substrate's.", "conduction_offset_eV": "The film's conduction edge less the substrate's.", "work_of_separation_J_per_m2": "The energy to part the interface into two relaxed slabs, with the film still strained.", "shortest_distance_across_A": "The shortest distance between an atom of the substrate and one of the film.", "interface_dipole_eV": "How far joining raises the film's levels against the substrate's, from where a common vacuum level puts them."}, "search": ["the learned potential PET-MAD, with D3's dispersion, relaxed 32 placings, and has a work of separation of 0.83 J/m² for this one", "Bi₂O₂Se ends, before relaxing and in one cell of its face, in O, BiSe at 0.6 Å, Bi at 0.9 Å, O at 1.4 Å", "InGaAs₂ ends, before relaxing and in one cell of its face, in InGaAs₂, InGaAs₂ at 2.2 Å", "InGaAs₂'s indices are on its ordered cell's axes, and its (112) is the (110) face of its parent zincblende"], "other_endings": [], "bonding": "shortest distance across 1.90 Å (Ga–O, the film's atom first); contacts within 1.17 times their covalent radii and 0.7 Å of both atoms' shortest: Ga–O 2.0 per nm² at 1.90–1.92 Å, In–Se 2.0 per nm² at 2.70–2.71 Å, As–Bi 4.1 per nm² at 2.78–2.96 Å", "structure": {"cell_A": [[-5.827, -8.444, 0.0], [5.827, -8.444, 0.0], [0.0, 0.0, 57.6]], "symbols": "O Bi Se Bi O O Bi Se Bi O O Bi Se Bi O O Bi Se Bi O O Bi Se Bi O O Bi Se Bi O O Bi Se Bi O O Bi Se Bi O O Bi Se Bi O O Bi Se Bi O O Bi Se Bi O O Bi Se Bi O O Bi Se Bi O O Bi Se Bi O O Bi Se Bi O O Bi Se Bi O O Bi Se Bi O O Bi Se Bi O O Bi Se Bi O O Bi Se Bi O O Bi Se Bi O O Bi Se Bi O O Bi Se Bi O O Bi Se Bi O As In Ga As As In Ga As As In Ga As As In Ga As As In Ga As As In Ga As As In Ga As As In Ga As As In Ga As As In Ga As As In Ga As As In Ga As As In Ga As As In Ga As As In Ga As As In Ga As As In Ga As As In Ga As As In Ga As As In Ga As As In Ga As As In Ga As", "substrate_atoms": 120, "positions_from_the_learned_potential_A": [[-0.03, -1.76, 6.71], [-0.02, -4.0, 7.24], [-1.95, -6.45, 7.5], [3.8, -9.37, 7.54], [-1.96, -3.07, 8.05], [-0.01, -4.31, 9.43], [-0.0, -6.6, 9.84], [0.03, -0.81, 10.07], [-1.95, -3.46, 10.39], [-1.95, -5.65, 10.86], [-0.0, -7.04, 12.22], [3.88, -9.29, 12.75], [-0.0, -3.49, 12.92], [-1.94, -6.13, 13.09], [-1.94, -8.38, 13.62], [3.88, -9.72, 15.03], [-1.94, -3.53, 15.57], [-0.0, -6.17, 15.73], [-0.0, -0.36, 15.9], [-0.0, -2.62, 16.44], [-1.94, -3.96, 17.84], [-1.94, -6.21, 18.38], [3.88, -8.85, 18.55], [-0.0, -3.04, 18.71], [-0.0, -5.3, 19.25], [-1.94, -6.64, 20.65], [-0.0, -0.44, 21.19], [-1.94, -3.08, 21.36], [-0.0, -5.72, 21.52], [-0.0, -7.98, 22.06], [0.01, -0.87, 23.47], [-0.02, -3.14, 24.07], [-1.94, -5.8, 24.13], [-0.1, -8.36, 24.29], [3.9, -10.65, 24.83], [0.03, -3.52, 26.35], [-0.48, -6.17, 27.21], [-1.95, -8.47, 26.85], [3.96, -11.14, 27.13], [-2.18, -4.86, 27.55], [-1.97, -10.2, 6.71], [-1.97, -12.44, 7.24], [1.93, -6.45, 7.5], [-3.96, -9.37, 7.54], [1.92, -3.07, 8.05], [-1.95, -12.75, 9.43], [3.88, -6.6, 9.84], [-1.92, -9.25, 10.07], [1.93, -3.46, 10.39], [1.93, -5.65, 10.86], [3.88, -7.04, 12.22], [-3.88, -9.29, 12.75], [-1.94, -11.93, 12.92], [1.94, -6.13, 13.09], [1.94, -8.38, 13.62], [-3.88, -9.72, 15.03], [1.94, -3.53, 15.57], [3.88, -6.17, 15.73], [-1.94, -8.81, 15.9], [-1.94, -11.06, 16.44], [1.94, -3.96, 17.84], [1.94, -6.21, 18.38], [-3.88, -8.85, 18.55], [-1.94, -11.49, 18.71], [-1.94, -13.74, 19.25], [1.94, -6.64, 20.65], [-1.94, -8.89, 21.19], [1.94, -3.08, 21.36], [3.88, -5.72, 21.52], [3.88, -7.98, 22.06], [-1.98, -9.31, 23.43], [-1.98, -11.69, 24.05], [1.98, -5.84, 24.19], [3.91, -8.31, 24.28], [-3.87, -10.67, 24.93], [-1.94, -12.01, 26.35], [3.58, -6.14, 27.62], [1.97, -8.41, 27.63], [-3.89, -11.15, 27.16], [1.92, -4.75, 28.35], [1.91, -10.2, 6.71], [1.92, -12.44, 7.24], [-0.01, -14.9, 7.5], [-0.08, -9.37, 7.54], [-0.02, -11.51, 8.05], [1.93, -12.75, 9.43], [-3.89, -6.6, 9.84], [1.97, -9.25, 10.07], [-0.01, -11.91, 10.39], [-0.01, -14.09, 10.86], [-3.88, -7.04, 12.22], [-0.0, -9.29, 12.75], [1.94, -11.93, 12.92], [-0.0, -14.57, 13.09], [-0.0, -16.82, 13.62], [-0.0, -9.72, 15.03], [-0.0, -11.97, 15.57], [-3.88, -6.17, 15.73], [1.94, -8.81, 15.9], [1.94, -11.06, 16.44], [-0.0, -12.4, 17.84], [-0.0, -14.65, 18.38], [-0.0, -8.85, 18.55], [1.94, -11.49, 18.71], [1.94, -13.74, 19.25], [-0.0, -15.08, 20.65], [1.94, -8.89, 21.19], [-0.0, -11.53, 21.36], [-3.88, -5.72, 21.52], [-3.88, -7.98, 22.06], [1.97, -9.27, 23.49], [1.96, -11.49, 23.89], [-0.02, -14.23, 24.16], [-3.85, -8.4, 24.32], [-0.05, -10.63, 24.74], [1.85, -11.96, 26.08], [1.81, -14.08, 26.6], [-5.72, -8.44, 27.06], [-0.08, -11.03, 27.01], [0.48, -13.09, 28.03], [-0.82, -10.46, 50.89], [0.28, -4.29, 50.17], [-5.53, -8.44, 50.09], [-1.03, -14.94, 50.74], [2.18, -8.39, 48.56], [-2.19, -10.59, 48.62], [3.62, -6.37, 48.55], [2.19, -4.35, 48.41], [-0.75, -14.76, 46.52], [0.68, -8.52, 46.4], [0.69, -4.27, 46.41], [-0.78, -10.71, 46.37], [2.17, -4.23, 44.43], [3.62, -6.42, 44.35], [-2.21, -10.64, 44.35], [2.17, -8.61, 44.26], [-0.74, -10.59, 42.36], [0.7, -12.78, 42.27], [0.7, -8.56, 42.27], [-0.74, -14.98, 42.19], [2.17, -8.51, 40.28], [-2.21, -10.71, 40.2], [3.61, -6.48, 40.19], [2.17, -4.45, 40.11], [-0.74, -14.88, 38.2], [0.7, -8.63, 38.12], [0.7, -12.85, 38.12], [-0.74, -10.82, 38.03], [2.17, -4.36, 36.13], [3.62, -6.55, 36.04], [-2.21, -10.77, 36.04], [2.17, -8.74, 35.96], [-0.74, -10.7, 34.08], [0.64, -4.47, 34.02], [0.69, -8.7, 33.98], [-0.66, -15.09, 33.95], [2.24, -8.71, 32.07], [-2.25, -10.71, 31.98], [3.54, -6.64, 32.14], [2.3, -4.55, 32.02], [-1.04, -14.96, 30.09], [-5.43, -8.68, 29.73], [0.98, -4.63, 30.02], [-0.85, -10.84, 29.82], [-0.82, -2.02, 50.89], [0.28, -12.73, 50.17], [0.29, -8.44, 50.09], [-1.03, -6.49, 50.74], [-3.65, -8.39, 48.56], [3.63, -10.59, 48.62], [-2.2, -6.37, 48.55], [2.19, -12.79, 48.41], [-0.75, -6.31, 46.52], [-5.15, -8.52, 46.4], [0.69, -12.72, 46.41], [-0.78, -2.26, 46.37], [2.17, -12.67, 44.43], [-2.21, -6.42, 44.35], [3.61, -10.64, 44.35], [-3.66, -8.61, 44.26], [-0.74, -2.15, 42.36], [0.7, -4.34, 42.27], [-5.13, -8.56, 42.27], [-0.74, -6.53, 42.19], [-3.65, -8.51, 40.28], [3.62, -10.71, 40.2], [-2.21, -6.48, 40.19], [2.17, -12.9, 40.11], [-0.74, -6.44, 38.2], [-5.12, -8.63, 38.12], [0.7, -4.4, 38.12], [-0.74, -2.37, 38.03], [2.17, -12.8, 36.13], [-2.21, -6.55, 36.04], [3.61, -10.77, 36.04], [-3.66, -8.74, 35.96], [-0.74, -2.26, 34.05], [0.76, -12.88, 33.91], [-5.09, -8.69, 33.92], [-0.77, -6.67, 33.83], [-3.73, -8.56, 31.81], [3.72, -10.9, 31.83], [-2.26, -6.56, 31.81], [2.15, -13.0, 31.67], [-0.59, -6.51, 29.96], [0.71, -8.74, 29.99], [0.35, -12.94, 29.93], [-0.51, -2.67, 29.76]], "relaxed_positions_A": [[-0.03, -1.76, 6.71], [-0.02, -4.0, 7.24], [-1.95, -6.45, 7.5], [3.8, -9.37, 7.54], [-1.96, -3.07, 8.05], [-0.01, -4.31, 9.43], [-0.0, -6.6, 9.84], [0.03, -0.81, 10.07], [-1.95, -3.46, 10.39], [-1.95, -5.65, 10.86], [0.0, -7.04, 12.22], [3.88, -9.29, 12.75], [0.0, -3.49, 12.92], [-1.94, -6.13, 13.09], [-1.94, -8.38, 13.62], [3.88, -9.72, 15.03], [-1.94, -3.53, 15.57], [0.0, -6.17, 15.73], [0.0, -0.36, 15.9], [0.0, -2.62, 16.44], [-1.94, -3.96, 17.84], [-1.94, -6.21, 18.38], [3.88, -8.85, 18.55], [0.0, -3.04, 18.71], [0.0, -5.3, 19.25], [-1.94, -6.64, 20.65], [0.0, -0.44, 21.19], [-1.94, -3.08, 21.36], [0.0, -5.72, 21.52], [0.0, -7.98, 22.06], [0.01, -0.88, 23.47], [-0.04, -3.12, 24.07], [-1.93, -5.81, 24.16], [-0.1, -8.36, 24.28], [3.9, -10.67, 24.84], [0.03, -3.52, 26.37], [-0.49, -6.13, 27.18], [-1.94, -8.47, 26.86], [3.97, -11.11, 27.16], [-2.19, -4.86, 27.56], [-1.97, -10.2, 6.71], [-1.97, -12.44, 7.24], [1.93, -6.45, 7.5], [-3.96, -9.37, 7.54], [1.92, -3.07, 8.05], [-1.95, -12.75, 9.43], [3.88, -6.6, 9.84], [-1.92, -9.25, 10.07], [1.93, -3.46, 10.39], [1.93, -5.65, 10.86], [3.88, -7.04, 12.22], [-3.88, -9.29, 12.75], [-1.94, -11.93, 12.92], [1.94, -6.13, 13.09], [1.94, -8.38, 13.62], [-3.88, -9.72, 15.03], [1.94, -3.53, 15.57], [3.88, -6.17, 15.73], [-1.94, -8.81, 15.9], [-1.94, -11.06, 16.44], [1.94, -3.96, 17.84], [1.94, -6.21, 18.38], [-3.88, -8.85, 18.55], [-1.94, -11.49, 18.71], [-1.94, -13.74, 19.25], [1.94, -6.64, 20.65], [-1.94, -8.89, 21.19], [1.94, -3.08, 21.36], [3.88, -5.72, 21.52], [3.88, -7.98, 22.06], [-1.98, -9.31, 23.43], [-1.97, -11.67, 24.07], [2.0, -5.86, 24.21], [3.9, -8.28, 24.28], [-3.87, -10.68, 24.95], [-1.93, -12.0, 26.36], [3.54, -6.1, 27.63], [1.97, -8.4, 27.6], [-3.9, -11.11, 27.15], [1.94, -4.76, 28.37], [1.91, -10.2, 6.71], [1.92, -12.44, 7.24], [-0.01, -14.9, 7.5], [-0.08, -9.37, 7.54], [-0.02, -11.51, 8.05], [1.93, -12.75, 9.43], [-3.89, -6.6, 9.84], [1.97, -9.25, 10.07], [-0.01, -11.91, 10.39], [-0.01, -14.09, 10.86], [-3.88, -7.04, 12.22], [0.0, -9.29, 12.75], [1.94, -11.93, 12.92], [0.0, -14.57, 13.09], [0.0, -16.82, 13.62], [0.0, -9.72, 15.03], [0.0, -11.97, 15.57], [-3.88, -6.17, 15.73], [1.94, -8.81, 15.9], [1.94, -11.06, 16.44], [0.0, -12.4, 17.84], [0.0, -14.65, 18.38], [0.0, -8.85, 18.55], [1.94, -11.49, 18.71], [1.94, -13.74, 19.25], [0.0, -15.08, 20.65], [1.94, -8.89, 21.19], [0.0, -11.53, 21.36], [-3.88, -5.72, 21.52], [-3.88, -7.98, 22.06], [1.97, -9.27, 23.48], [1.95, -11.48, 23.9], [-0.02, -14.25, 24.14], [-3.86, -8.4, 24.31], [-0.04, -10.63, 24.74], [1.83, -11.98, 26.07], [1.8, -14.06, 26.62], [-5.72, -8.51, 27.06], [-0.08, -11.02, 27.02], [0.5, -13.07, 28.06], [-0.81, -10.47, 50.9], [0.29, -4.29, 50.18], [-5.53, -8.45, 50.11], [-1.03, -14.94, 50.75], [2.19, -8.4, 48.57], [-2.19, -10.59, 48.63], [3.63, -6.38, 48.57], [2.19, -4.35, 48.42], [-0.74, -14.76, 46.53], [0.68, -8.53, 46.41], [0.7, -4.28, 46.42], [-0.78, -10.71, 46.38], [2.18, -4.23, 44.45], [3.62, -6.42, 44.36], [-2.21, -10.64, 44.36], [2.18, -8.61, 44.28], [-0.73, -10.6, 42.37], [0.71, -12.79, 42.29], [0.71, -8.57, 42.28], [-0.74, -14.98, 42.2], [2.18, -8.52, 40.29], [-2.2, -10.71, 40.21], [3.62, -6.49, 40.21], [2.18, -4.46, 40.12], [-0.73, -14.89, 38.21], [0.71, -8.63, 38.13], [0.71, -12.85, 38.13], [-0.74, -10.82, 38.04], [2.18, -4.36, 36.14], [3.62, -6.55, 36.05], [-2.21, -10.77, 36.05], [2.18, -8.74, 35.97], [-0.73, -10.7, 34.1], [0.65, -4.47, 34.03], [0.7, -8.7, 33.99], [-0.66, -15.1, 33.97], [2.23, -8.71, 32.07], [-2.25, -10.69, 32.0], [3.55, -6.64, 32.15], [2.31, -4.54, 32.04], [-1.05, -14.96, 30.09], [-5.43, -8.68, 29.74], [0.99, -4.65, 30.04], [-0.89, -10.83, 29.82], [-0.81, -2.02, 50.9], [0.29, -12.74, 50.18], [0.3, -8.45, 50.11], [-1.03, -6.5, 50.75], [-3.64, -8.4, 48.57], [3.64, -10.59, 48.63], [-2.2, -6.38, 48.57], [2.19, -12.8, 48.42], [-0.74, -6.32, 46.53], [-5.14, -8.53, 46.41], [0.7, -12.72, 46.42], [-0.78, -2.27, 46.38], [2.18, -12.68, 44.45], [-2.2, -6.42, 44.36], [3.62, -10.64, 44.36], [-3.65, -8.61, 44.28], [-0.73, -2.15, 42.37], [0.71, -4.35, 42.29], [-5.12, -8.57, 42.28], [-0.74, -6.54, 42.2], [-3.65, -8.52, 40.29], [3.62, -10.71, 40.21], [-2.21, -6.49, 40.21], [2.18, -12.9, 40.12], [-0.73, -6.44, 38.21], [-5.12, -8.63, 38.13], [0.71, -4.41, 38.13], [-0.74, -2.38, 38.04], [2.18, -12.81, 36.14], [-2.2, -6.55, 36.05], [3.62, -10.77, 36.05], [-3.65, -8.74, 35.97], [-0.74, -2.26, 34.06], [0.75, -12.88, 33.92], [-5.09, -8.68, 33.94], [-0.77, -6.67, 33.84], [-3.74, -8.54, 31.83], [3.72, -10.89, 31.84], [-2.25, -6.56, 31.82], [2.14, -13.0, 31.67], [-0.61, -6.49, 29.95], [0.7, -8.74, 29.97], [0.32, -12.94, 29.95], [-0.49, -2.68, 29.79]], "largest_force_eV_per_A": 0.036}, "notes_on_the_results": {"warnings": ["The comparison with measurements had no search of the whole zone, and took every spin–orbit shift from r²SCAN, so it doesn't test how the edges of Bi₂O₂Se are found here."]}, "run_times": ["structure search with the learned potential PET-MAD and D3 (208 atoms): 537 s on 16 vCPUs (AMD EPYC).", "r²SCAN+rVV10 potentials and edges of a bulk crystal in our DFT code, 2 runs (4 to 5 atoms): 5 to 6 s each on 16 vCPUs (AMD EPYC).", "HSE06 band edges of a bulk crystal in our DFT code, 2 runs (4 to 5 atoms): 6 to 7 s each on 16 vCPUs (AMD EPYC).", "r²SCAN+rVV10 relaxation of a slab in our DFT code, 3 runs (88 to 208 atoms): 63 to 728 s each on 16 vCPUs (AMD EPYC, Intel Xeon).", "r²SCAN+rVV10 single point of a slab in our DFT code, 3 runs (88 to 208 atoms): 88 to 300 s each on 16 vCPUs (AMD EPYC, Intel Xeon).", "HSE06 band edges of Bi₂O₂Se, at listed points and over the zone, in our DFT code (5 atoms): 14 s on 16 vCPUs (AMD EPYC).", "HSE06 band edges of Bi₂O₂Se over the zone, without and with spin–orbit coupling, each started from r²SCAN, in our DFT code (5 atoms): 34 s on 16 vCPUs (Intel Xeon).", "HSE06 band edges of InGaAs₂, at listed points and over the zone, in our DFT code (4 atoms): 11 s on 16 vCPUs (Intel Xeon)."]}